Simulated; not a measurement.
{"material": "I-42d CuAlTe₂(001) on P-3m1 HfS₂(0001)", "family": "junctions of semiconductors and insulators", "design": {"substrate": "HfS2", "film": "CuAlTe2", "fit": 1}, "method": "One abrupt interface between two stoichiometric slabs in vacuum, at 0 K, with the film strained to the substrate. Indices are on the axes of each space group's standard setting. Each crystal was relaxed beforehand in r²SCAN+rVV10 in VASP. The learned potential PET-MAD ranked its faces and endings, and with D3 chose the arrangement, and but for magnetic metals and some other magnets set the film's thinning and inner displacements and each slab's far face, which DFT holds as they are. r²SCAN+rVV10 in our DFT code (PAW, 480 eV, dipole correction) relaxed up to 6 Å on each side of the interface, and the same atoms of each slab alone, for up to three pairs of endings. The values are those of the pair with the highest work of separation less the cost of its two cuts, which is the potential's less what the bare slabs gain in DFT. Band edges are those of the unstrained bulk crystals in HSE06, plus any spin–orbit shift from r²SCAN in VASP, lined up by the atoms' potentials in each slab's middle, and followed to the interface along any field there.", "check_against_measurements": {"summary": "The valence offsets were compared with published measurements on 103 pairs, whatever face was measured, and the conduction offsets on 40, many of them derived from measured gaps. They were 0.91 and 0.93 eV off (root mean square). Half of the valence offsets were within 0.38 eV, but 19 missed by over 1 eV, and the worst by 3.9 eV. Sorted afterwards, those with a face that is said to be made neutral by a partly filled plane, or with a warning of a field, did no better than predicting no change, and those with a gap of over 6 eV were about 1.2 eV off. The work and the dipole are unchecked. About a fifth of the library was added after this comparison: most of its magnets, ordered alloys and semimetals, every crystal of over 24 atoms, and those with Pr, Nd or a noble gas.", "properties": {"valence offset": {"bar": "missed, with a mean error in a change of 0.92 eV, against a bar of 0.35 and 1.76 for predicting no change", "least_change_taken_as_resolved": "0.95 eV"}, "conduction offset": {"bar": "missed, with a mean error in a change of 0.70 eV, against a bar of 0.35 and 1.42 for predicting no change", "least_change_taken_as_resolved": "0.95 eV"}}}, "known_limit": "Our DFT code often warns that a k-mesh, which is shifted off Γ, lacks the crystal's symmetry. For 107 bulk crystals with that warning, the HSE06 gaps were within 0.1 eV of VASP's. Its effect on the slabs is untested.", "warnings": ["Nothing tests how far the two crystals would react in time, or whether this interface could be grown. Other faces, endings or oxygen contents can give very different values."], "caution": "Some of these results are doubtful; see the notes after them.", "substrate": {"formula": "HfS2", "space_group": "P-3m1", "lattice_lengths_A": [3.63, 3.63, 5.885], "face": "(0001)", "cells_in_the_ending": 1, "outer_planes_before_relaxing": "S, Hf at 1.4 Å, S at 2.9 Å", "on_the_relaxed_bare_face": "each element's outermost atom lies at a depth of 0.0 Å for S and 1.4 Å for Hf", "hse06_gap_eV": 1.85, "r2scan_rvv10_gap_without_spin_orbit_coupling_eV": 1.33, "spin_orbit_coupling_included": true, "bare_ionisation_energy_eV": 6.81, "bare_electron_affinity_eV": 4.96}, "film": {"formula": "CuAlTe2", "space_group": "I-42d", "lattice_lengths_A": [6.017, 6.017, 11.96], "face": "(001)", "cells_in_the_ending": 1, "outer_planes_before_relaxing": "Te, CuAl at 1.5 Å, Te₂ at 3.0 Å (the cut goes through a plane of Te₂, and leaves it partly filled, with Te)", "on_the_relaxed_bare_face": "each element's outermost atom lies at a depth of 0.0 Å for Te, 2.0 Å for Cu and 2.0 Å for Al", "note": "The lattice lengths are the unstrained crystal's, and the bare levels the strained film's.", "hse06_gap_eV": 2.11, "r2scan_rvv10_gap_without_spin_orbit_coupling_eV": 1.69, "spin_orbit_coupling_included": true, "bare_ionisation_energy_eV": 5.91, "bare_electron_affinity_eV": 3.8}, "fit": "3 cells of CuAlTe₂(001) on 10 of HfS₂(0001), with [010] along [1-100], in 114.1 Å² and 204 atoms; the film is strained by +4.5% and +0.5% in the plane and −3.1% along its normal", "values": {"valence_offset_eV": 0.8, "conduction_offset_eV": 1.07, "work_of_separation_J_per_m2": 0.14, "shortest_distance_across_A": 3.56, "interface_dipole_eV": -0.09, "alignment": "staggered (type II), with the lower conduction edge in HfS₂ and the higher valence edge in CuAlTe₂"}, "standard_errors": {}, "definitions": {"valence_offset_eV": "The film's valence edge less the substrate's.", "conduction_offset_eV": "The film's conduction edge less the substrate's.", "work_of_separation_J_per_m2": "The energy to part the interface into two relaxed slabs, with the film still strained.", "shortest_distance_across_A": "The shortest distance between an atom of the substrate and one of the film.", "interface_dipole_eV": "How far joining raises the film's levels against the substrate's, from where a common vacuum level puts them."}, "search": ["the learned potential PET-MAD, with D3's dispersion, relaxed 32 placings, and has a work of separation of 0.13 J/m² for this one", "HfS₂ ends, before relaxing and in one cell of its face, in S, Hf at 1.4 Å, S at 2.9 Å", "CuAlTe₂ ends, before relaxing and in one cell of its face, in Te, CuAl at 1.5 Å, Te₂ at 3.0 Å (the cut goes through a plane of Te₂, and leaves it partly filled, with Te)"], "other_endings": [], "bonding": "shortest distance across 3.56 Å (Te–S, the film's atom first); contacts within 1.17 times their covalent radii and 0.7 Å of both atoms' shortest: none", "structure": {"cell_A": [[0.0, 6.287, 0.0], [-18.149, 0.0, 0.0], [0.0, 0.0, 60.48]], "symbols": "S Hf S S Hf S S Hf S S Hf S S Hf S S Hf S S Hf S S Hf S S Hf S S Hf S S Hf S S Hf S S Hf S S Hf S S Hf S S Hf S S Hf S S Hf S S Hf S S Hf S S Hf S S Hf S S Hf S S Hf S S Hf S S Hf S S Hf S S Hf S S Hf S S Hf S S Hf S S Hf S S Hf S S Hf S S Hf S S Hf S S Hf S S Hf S S Hf S S Hf S Te Cu Al Te Te Cu Al Te Te Cu Al Te Te Cu Al Te Te Cu Al Te Te Cu Al Te Te Cu Al Te Te Cu Al Te Te Cu Al Te Te Cu Al Te Te Cu Al Te Te Cu Al Te Te Cu Al Te Te Cu Al Te Te Cu Al Te Te Cu Al Te Te Cu Al Te Te Cu Al Te Te Cu Al Te Te Cu Al Te Te Cu Al Te", "substrate_atoms": 120, "positions_from_the_learned_potential_A": [[-12.71, 1.04, 7.84], [-14.52, 6.27, 9.27], [-14.52, 2.09, 10.71], [-12.7, 1.05, 13.72], [-14.52, -0.0, 15.15], [-14.52, 2.1, 16.59], [-12.7, 1.05, 19.6], [-14.52, -0.0, 21.04], [-14.52, 2.1, 22.47], [-12.7, 1.07, 25.46], [-14.51, 0.01, 26.89], [-14.51, 2.11, 28.34], [-14.52, 4.18, 7.84], [-16.34, 3.13, 9.27], [-16.34, 5.23, 10.71], [-14.52, 4.19, 13.72], [-16.33, 3.14, 15.15], [-16.33, 5.24, 16.59], [-14.52, 4.19, 19.6], [-16.33, 3.14, 21.04], [-16.33, 5.24, 22.47], [-14.51, 4.2, 25.47], [-16.33, 3.16, 26.9], [-16.33, 5.25, 28.33], [-9.08, 1.04, 7.84], [-10.89, 6.27, 9.27], [-10.89, 2.09, 10.71], [-9.07, 1.05, 13.72], [-10.89, -0.0, 15.15], [-10.89, 2.1, 16.59], [-9.07, 1.05, 19.6], [-10.89, -0.0, 21.04], [-10.89, 2.1, 22.47], [-9.07, 1.06, 25.46], [-10.89, 0.01, 26.88], [-10.88, 2.11, 28.33], [-10.89, 4.18, 7.84], [-12.71, 3.13, 9.27], [-12.71, 5.23, 10.71], [-10.89, 4.19, 13.72], [-12.7, 3.14, 15.15], [-12.7, 5.24, 16.59], [-10.89, 4.19, 19.6], [-12.7, 3.14, 21.04], [-12.7, 5.24, 22.47], [-10.89, 4.2, 25.46], [-12.7, 3.16, 26.91], [-12.7, 5.26, 28.34], [-5.45, 1.04, 7.84], [-7.27, 6.27, 9.27], [-7.26, 2.09, 10.71], [-5.44, 1.05, 13.72], [-7.26, -0.0, 15.15], [-7.26, 2.1, 16.59], [-5.44, 1.05, 19.6], [-7.26, -0.0, 21.04], [-7.26, 2.1, 22.47], [-5.45, 1.07, 25.47], [-7.25, 0.01, 26.9], [-7.26, 2.11, 28.35], [-7.26, 4.18, 7.84], [-9.08, 3.13, 9.27], [-9.08, 5.23, 10.71], [-7.26, 4.19, 13.72], [-9.07, 3.14, 15.15], [-9.07, 5.24, 16.59], [-7.26, 4.19, 19.6], [-9.07, 3.14, 21.04], [-9.07, 5.24, 22.47], [-7.25, 4.21, 25.47], [-9.07, 3.15, 26.9], [-9.07, 5.26, 28.33], [-1.82, 1.04, 7.84], [-3.64, 6.27, 9.27], [-3.63, 2.09, 10.71], [-1.81, 1.05, 13.72], [-3.63, 6.29, 15.15], [-3.63, 2.1, 16.59], [-1.81, 1.05, 19.6], [-3.63, 6.29, 21.04], [-3.63, 2.1, 22.47], [-1.8, 1.07, 25.47], [-3.63, 0.01, 26.88], [-3.62, 2.11, 28.33], [-3.63, 4.18, 7.84], [-5.45, 3.13, 9.27], [-5.45, 5.23, 10.71], [-3.63, 4.19, 13.72], [-5.44, 3.14, 15.15], [-5.44, 5.24, 16.59], [-3.63, 4.19, 19.6], [-5.44, 3.14, 21.04], [-5.44, 5.24, 22.47], [-3.63, 4.2, 25.47], [-5.44, 3.16, 26.91], [-5.43, 5.26, 28.34], [-16.34, 1.04, 7.84], [-0.01, 6.27, 9.27], [-0.0, 2.09, 10.71], [-16.33, 1.05, 13.72], [0.0, 0.0, 15.15], [-0.0, 2.1, 16.59], [-16.33, 1.05, 19.6], [0.0, 0.0, 21.04], [-0.0, 2.1, 22.47], [-16.33, 1.06, 25.47], [-18.15, 0.01, 26.91], [-18.14, 2.11, 28.35], [-0.0, 4.18, 7.84], [-1.82, 3.13, 9.27], [-1.82, 5.23, 10.71], [-0.0, 4.19, 13.72], [-1.81, 3.14, 15.15], [-1.81, 5.24, 16.59], [-0.0, 4.19, 19.6], [-1.81, 3.14, 21.04], [-1.81, 5.24, 22.47], [-18.14, 4.21, 25.47], [-1.81, 3.16, 26.91], [-1.82, 5.26, 28.34], [-9.44, 4.31, 52.64], [-10.64, 5.09, 50.63], [-14.77, 3.18, 50.59], [-9.79, 1.05, 49.44], [-12.72, 4.26, 49.33], [-14.36, 5.77, 47.95], [-11.3, 2.56, 47.91], [-9.74, 4.15, 46.47], [-12.86, 1.03, 46.47], [-14.32, 2.59, 45.0], [-11.3, 5.74, 45.04], [-12.8, 4.14, 43.57], [-9.8, 1.05, 43.57], [-11.3, 2.59, 42.12], [-14.32, 5.74, 42.13], [-12.76, 1.01, 40.67], [-9.83, 4.18, 40.68], [-11.3, 5.74, 39.21], [-14.32, 2.59, 39.24], [-9.77, 0.99, 37.78], [-12.82, 4.19, 37.78], [-14.33, 5.73, 36.29], [-11.32, 2.6, 36.34], [-9.71, 4.07, 34.86], [-12.82, 1.01, 34.86], [-14.96, 1.95, 33.58], [-10.74, 6.21, 33.67], [-9.65, 0.69, 31.62], [-3.39, 4.31, 52.64], [-4.59, 5.09, 50.63], [-8.73, 3.18, 50.59], [-3.74, 1.05, 49.44], [-6.67, 4.26, 49.33], [-8.31, 5.77, 47.95], [-5.25, 2.56, 47.91], [-3.69, 4.15, 46.47], [-6.81, 1.03, 46.47], [-8.27, 2.59, 45.0], [-5.25, 5.74, 45.04], [-6.75, 4.14, 43.57], [-3.75, 1.05, 43.57], [-5.25, 2.59, 42.12], [-8.27, 5.74, 42.13], [-6.71, 1.01, 40.67], [-3.78, 4.18, 40.68], [-5.25, 5.74, 39.21], [-8.27, 2.59, 39.24], [-3.72, 0.99, 37.78], [-6.77, 4.19, 37.78], [-8.28, 5.73, 36.29], [-5.27, 2.6, 36.34], [-3.66, 4.07, 34.86], [-6.77, 1.01, 34.87], [-8.9, 1.95, 33.6], [-4.68, 6.2, 33.67], [-3.61, 0.67, 31.61], [-15.49, 4.31, 52.64], [-16.69, 5.09, 50.63], [-2.68, 3.18, 50.59], [-15.84, 1.05, 49.44], [-0.62, 4.26, 49.33], [-2.26, 5.77, 47.95], [-17.35, 2.56, 47.91], [-15.79, 4.15, 46.47], [-0.76, 1.03, 46.47], [-2.22, 2.59, 45.0], [-17.35, 5.74, 45.04], [-0.7, 4.14, 43.57], [-15.85, 1.05, 43.57], [-17.35, 2.59, 42.12], [-2.22, 5.74, 42.13], [-0.66, 1.01, 40.67], [-15.88, 4.18, 40.68], [-17.35, 5.74, 39.21], [-2.22, 2.59, 39.24], [-15.82, 0.99, 37.78], [-0.72, 4.19, 37.78], [-2.23, 5.73, 36.29], [-17.37, 2.6, 36.34], [-15.76, 4.07, 34.86], [-0.72, 1.01, 34.86], [-2.86, 1.94, 33.59], [-16.79, 6.21, 33.66], [-15.71, 0.69, 31.6]], "relaxed_positions_A": [[-12.71, 1.04, 7.84], [-14.52, 6.27, 9.27], [-14.52, 2.09, 10.71], [-12.7, 1.05, 13.72], [-14.52, 0.0, 15.15], [-14.52, 2.1, 16.59], [-12.7, 1.05, 19.6], [-14.52, 0.0, 21.04], [-14.52, 2.1, 22.47], [-12.7, 1.07, 25.47], [-14.51, 0.02, 26.91], [-14.51, 2.11, 28.35], [-14.52, 4.18, 7.84], [-16.34, 3.13, 9.27], [-16.34, 5.23, 10.71], [-14.52, 4.19, 13.72], [-16.33, 3.14, 15.15], [-16.33, 5.24, 16.59], [-14.52, 4.19, 19.6], [-16.33, 3.14, 21.04], [-16.33, 5.24, 22.47], [-14.51, 4.21, 25.48], [-16.33, 3.16, 26.92], [-16.33, 5.26, 28.35], [-9.08, 1.04, 7.84], [-10.89, 6.27, 9.27], [-10.89, 2.09, 10.71], [-9.07, 1.05, 13.72], [-10.89, 0.0, 15.15], [-10.89, 2.1, 16.59], [-9.07, 1.05, 19.6], [-10.89, 0.0, 21.04], [-10.89, 2.1, 22.47], [-9.06, 1.07, 25.47], [-10.88, 0.02, 26.9], [-10.88, 2.11, 28.35], [-10.89, 4.18, 7.84], [-12.71, 3.13, 9.27], [-12.71, 5.23, 10.71], [-10.89, 4.19, 13.72], [-12.7, 3.14, 15.15], [-12.7, 5.24, 16.59], [-10.89, 4.19, 19.6], [-12.7, 3.14, 21.04], [-12.7, 5.24, 22.47], [-10.88, 4.21, 25.47], [-12.7, 3.16, 26.92], [-12.7, 5.26, 28.36], [-5.45, 1.04, 7.84], [-7.27, 6.27, 9.27], [-7.26, 2.09, 10.71], [-5.44, 1.05, 13.72], [-7.26, 0.0, 15.15], [-7.26, 2.1, 16.59], [-5.44, 1.05, 19.6], [-7.26, 0.0, 21.04], [-7.26, 2.1, 22.47], [-5.44, 1.07, 25.48], [-7.25, 0.02, 26.92], [-7.25, 2.11, 28.36], [-7.26, 4.18, 7.84], [-9.08, 3.13, 9.27], [-9.08, 5.23, 10.71], [-7.26, 4.19, 13.72], [-9.07, 3.14, 15.15], [-9.07, 5.24, 16.59], [-7.26, 4.19, 19.6], [-9.07, 3.14, 21.04], [-9.07, 5.24, 22.47], [-7.25, 4.21, 25.48], [-9.07, 3.16, 26.91], [-9.07, 5.26, 28.35], [-1.82, 1.04, 7.84], [-3.64, 6.27, 9.27], [-3.63, 2.09, 10.71], [-1.81, 1.05, 13.72], [-3.63, 6.29, 15.15], [-3.63, 2.1, 16.59], [-1.81, 1.05, 19.6], [-3.63, 6.29, 21.04], [-3.63, 2.1, 22.47], [-1.8, 1.07, 25.47], [-3.62, 0.02, 26.9], [-3.62, 2.12, 28.34], [-3.63, 4.18, 7.84], [-5.45, 3.13, 9.27], [-5.45, 5.23, 10.71], [-3.63, 4.19, 13.72], [-5.44, 3.14, 15.15], [-5.44, 5.24, 16.59], [-3.63, 4.19, 19.6], [-5.44, 3.14, 21.04], [-5.44, 5.24, 22.47], [-3.62, 4.21, 25.47], [-5.44, 3.16, 26.92], [-5.43, 5.26, 28.36], [-16.34, 1.04, 7.84], [-0.01, 6.27, 9.27], [-0.0, 2.09, 10.71], [-16.33, 1.05, 13.72], [0.0, 0.0, 15.15], [0.0, 2.1, 16.59], [-16.33, 1.05, 19.6], [0.0, 0.0, 21.04], [0.0, 2.1, 22.47], [-16.33, 1.07, 25.48], [-18.14, 0.02, 26.92], [-18.14, 2.12, 28.36], [-0.0, 4.18, 7.84], [-1.82, 3.13, 9.27], [-1.82, 5.23, 10.71], [0.0, 4.19, 13.72], [-1.81, 3.14, 15.15], [-1.81, 5.24, 16.59], [0.0, 4.19, 19.6], [-1.81, 3.14, 21.04], [-1.81, 5.24, 22.47], [-18.14, 4.21, 25.48], [-1.81, 3.16, 26.91], [-1.81, 5.26, 28.36], [-9.45, 4.31, 52.64], [-10.65, 5.09, 50.62], [-14.78, 3.18, 50.58], [-9.79, 1.05, 49.43], [-12.72, 4.26, 49.32], [-14.36, 5.77, 47.95], [-11.31, 2.56, 47.9], [-9.74, 4.15, 46.46], [-12.86, 1.03, 46.46], [-14.33, 2.59, 44.99], [-11.3, 5.74, 45.03], [-12.8, 4.14, 43.56], [-9.8, 1.05, 43.57], [-11.3, 2.59, 42.11], [-14.33, 5.74, 42.12], [-12.77, 1.01, 40.67], [-9.83, 4.18, 40.67], [-11.3, 5.74, 39.2], [-14.33, 2.59, 39.24], [-9.78, 0.99, 37.77], [-12.83, 4.19, 37.77], [-14.33, 5.71, 36.29], [-11.33, 2.59, 36.33], [-9.72, 4.07, 34.84], [-12.83, 1.0, 34.84], [-14.94, 1.97, 33.58], [-10.74, 6.2, 33.64], [-9.62, 0.69, 31.6], [-3.4, 4.31, 52.64], [-4.6, 5.09, 50.62], [-8.73, 3.18, 50.58], [-3.74, 1.05, 49.43], [-6.67, 4.26, 49.32], [-8.31, 5.77, 47.95], [-5.26, 2.56, 47.9], [-3.69, 4.15, 46.46], [-6.81, 1.03, 46.46], [-8.28, 2.59, 44.99], [-5.25, 5.74, 45.03], [-6.75, 4.14, 43.56], [-3.75, 1.05, 43.57], [-5.25, 2.59, 42.11], [-8.28, 5.74, 42.12], [-6.72, 1.01, 40.67], [-3.78, 4.18, 40.67], [-5.25, 5.74, 39.2], [-8.28, 2.59, 39.24], [-3.73, 0.99, 37.77], [-6.78, 4.19, 37.77], [-8.29, 5.71, 36.29], [-5.28, 2.59, 36.33], [-3.67, 4.06, 34.84], [-6.78, 0.99, 34.85], [-8.88, 1.97, 33.6], [-4.69, 6.19, 33.65], [-3.6, 0.67, 31.6], [-15.5, 4.31, 52.64], [-16.7, 5.09, 50.62], [-2.68, 3.18, 50.58], [-15.84, 1.05, 49.43], [-0.62, 4.26, 49.32], [-2.26, 5.77, 47.95], [-17.36, 2.56, 47.9], [-15.79, 4.15, 46.46], [-0.76, 1.03, 46.46], [-2.23, 2.59, 44.99], [-17.35, 5.74, 45.03], [-0.7, 4.14, 43.56], [-15.85, 1.05, 43.57], [-17.35, 2.59, 42.11], [-2.23, 5.74, 42.12], [-0.67, 1.01, 40.67], [-15.88, 4.18, 40.67], [-17.35, 5.74, 39.2], [-2.23, 2.59, 39.24], [-15.83, 0.99, 37.77], [-0.73, 4.19, 37.77], [-2.24, 5.71, 36.29], [-17.38, 2.59, 36.33], [-15.77, 4.07, 34.84], [-0.73, 0.99, 34.84], [-2.84, 1.95, 33.59], [-16.79, 6.2, 33.63], [-15.69, 0.69, 31.59]], "largest_force_eV_per_A": 0.013}, "notes_on_the_results": {"warnings": ["CuAlTe₂'s bare levels, and so the dipole, are those of its partly filled plane, and may be far from a real surface's. So may the line-up, where the crystals hardly bond."]}, "run_times": ["structure search with the learned potential PET-MAD and D3 (204 atoms): 338 s on 16 vCPUs (AMD EPYC).", "r²SCAN+rVV10 potentials and edges of a bulk crystal in our DFT code, 2 runs (3 to 8 atoms): 5 to 8 s each on 16 vCPUs (AMD EPYC).", "HSE06 band edges of a bulk crystal in our DFT code, 2 runs (3 to 8 atoms): 8 to 17 s each on 16 vCPUs (AMD EPYC).", "r²SCAN+rVV10 relaxation of a slab in our DFT code, 3 runs (84 to 204 atoms): 72 to 2,310 s each on 16 vCPUs (AMD EPYC, Intel Xeon).", "r²SCAN+rVV10 single point of a slab in our DFT code, 3 runs (84 to 204 atoms): 53 to 1,159 s each on 16 vCPUs (AMD EPYC, Intel Xeon)."]}